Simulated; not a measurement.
{"series": "Adsorption of the hydrides of Si, P, S and Cl on TiN(111), with a full layer of NH in the places of the next N", "what_changes": "the element", "about": "These values are gathered from the members' own records, and the series may have further members that aren't given here. A pair of members is compared in the methods that have both. The methods disagree on it if two put it in opposite orders, each by more than any stated margin, and it's otherwise too close to tell if one is within that margin. Signs are counted likewise. A percentage is null where the mean size is within the margin. Agreement between methods doesn't show that they're right.", "quantities": [{"quantity": "adsorption energy, in eV", "methods_and_checks": ["Plane-wave PAW DFT, with one adsorbate in a periodic slab's cell. A learned potential proposed the poses, r²SCAN+rVV10 relaxed the best, and the other functionals took its lowest structure, which they relaxed again on metals and left as it was elsewhere, so another form may be lower in them. Each value is for the lowest structure found in which the adsorbate stays whole, counted from the clean slab and the free adsorbate, and is negative for binding. A member that reacted in every start, or in effect in its lowest structure, is missing. Reactions weren't searched for and no barrier was calculated, so a member with no remark on a lower product may be only metastable too. Members can also differ in their cell, as each one's coverage shows, and unlike surfaces in their slab's thickness and in how fully they're ended."], "members": [{"member": "SiH4", "note": "1.1 per nm²; no bond to the surface; its class is unchecked against measurements", "r²SCAN+rVV10": -0.21, "rev-vdW-DF2": -0.2, "vdW-DF2": -0.21}, {"member": "PH3", "note": "1.1 per nm²; no bond to the surface; its class is unchecked against measurements", "r²SCAN+rVV10": -0.21, "rev-vdW-DF2": -0.2, "vdW-DF2": -0.21}, {"member": "H2S", "note": "1.1 per nm²; no bond to the surface; its class is unchecked against measurements", "r²SCAN+rVV10": -0.26, "rev-vdW-DF2": -0.22, "vdW-DF2": -0.21}, {"member": "HCl", "note": "1.1 per nm²; no bond to the surface; the search also met a lower product of a reaction, at -0.75 eV in r²SCAN+rVV10; its class is unchecked against measurements; its own record has a doubt. ", "r²SCAN+rVV10": -0.15, "rev-vdW-DF2": -0.14, "vdW-DF2": -0.16}], "agreement": {"margin": 0.05, "all methods": {"on_each_member's_sign": {"agree": 4, "disagree": 0}, "on_each_pair's_order": {"agree": 0, "disagree": 0, "too_close_to_tell": 6}}, "rev-vdW-DF2 against r²SCAN+rVV10": {"on_each_member's_sign": {"agree": 4, "disagree": 0}, "on_each_pair's_order": {"agree": 3, "disagree": 0, "too_close_to_tell": 3}, "mean_difference": 0.0175, "mean_absolute_difference_as_percent_of_the_mean_size": 8.4, "mean_absolute_difference_in_changes_between_members_as_percent_of_their_mean_size": 27.3}, "vdW-DF2 against r²SCAN+rVV10": {"on_each_member's_sign": {"agree": 4, "disagree": 0}, "on_each_pair's_order": {"agree": 0, "disagree": 0, "too_close_to_tell": 6}, "mean_difference": 0.01, "mean_absolute_difference_as_percent_of_the_mean_size": 7.2, "mean_absolute_difference_in_changes_between_members_as_percent_of_their_mean_size": 54.5}}}]}